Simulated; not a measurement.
{"series": "Wet etching by H₃PO₄ with H₃O⁺, with 3 further water molecules: Si(OH)₃ bound to N", "what_changes": "the group that leaves", "about": "These values are gathered from the members' own records, and the series may have further members that aren't given here. A pair of members is compared in the methods that have both. The methods disagree on it if two put it in opposite orders, each by more than any stated margin, and it's otherwise too close to tell if one is within that margin. Signs are counted likewise. A percentage is null where the mean size is within the margin. Agreement between methods doesn't show that they're right.", "quantities": [{"quantity": "the free-energy barrier at 25 °C, in kJ/mol, as the largest rise from the separate reactants, their complex or an intermediate", "methods_and_checks": ["Each cluster is a free molecule, whose name gives the bond that breaks after a dash, or as atoms 1 and 2 of its SMILES, and one step's rate isn't a film's etch rate. The functionals' values are def2-TZVPD single points by PySCF 2.15.1, in SMD water unless another continuum is named, on B3LYP-D4's structures, which a learned potential proposed, and with B3LYP-D4's vibrations. Any CCSD(T) is Psi4 1.11's DLPNO, with MP2's correction to the basis limit and ωB97M-V's solvation. The separate reactants are the cluster alone, and the etchant with its waters, each at 1 mol/L but for water, which is pure. Every method's barrier is along the path whose top is the lowest found by ωB97M-V, though it may start from a minimum beside that path, and every method's highest free energy is on that same path, which needn't be the lowest by the other methods. These calculations missed their check against measurements. ωB97M-V's barriers are 13 kJ/mol (17%) off on average for molecules in water, and order 49 of 53 clearly different pairs rightly, but its differences are about as far off as the measured ones are large. Against films' etch rates it's 27 kJ/mol (30%) off for Si, Ge and their compounds, and 44 (54%) too low for metals' oxides. It orders only 24 of 35 clear pairs of films rightly, and wrongly makes nitride faster than silica in dilute HF, and Ge slower than Si in H₂O₂.", "The etchant's parts start together, and the cost of bringing them together from a dilute bath is left out."], "members": [{"member": "Si(OH)₃–NH₂", "note": "Associative. Its zero leaves out the coming together of H₃PO₄ and H₃O⁺ from a dilute bath, whose free energy is +10 kJ/mol by ωB97M-V at 1 mol/L, from three waters round each.", "ωB97M-V": 23.4, "PBE0-D3(BJ)": 24.1, "r²SCAN-D4": 23.3, "LC-ωPBE-D3(BJ)": 28.7, "ωB97M-V in C-PCM": 25.7}, {"member": "Si(OH)₃–NHSiH₃", "note": "Associative. Its zero leaves out the coming together of H₃PO₄ and H₃O⁺ from a dilute bath, whose free energy is +10 kJ/mol by ωB97M-V at 1 mol/L, from three waters round each.", "ωB97M-V": 45.9, "PBE0-D3(BJ)": 40.6, "r²SCAN-D4": 39.7, "LC-ωPBE-D3(BJ)": 48.6, "ωB97M-V in C-PCM": 54.5}, {"member": "Si(OH)₃–N(SiH₃)₂", "note": "Associative. Its zero leaves out the coming together of H₃PO₄ and H₃O⁺ from a dilute bath, whose free energy is +10 kJ/mol by ωB97M-V at 1 mol/L, from three waters round each.", "ωB97M-V": 63.7, "PBE0-D3(BJ)": 66.8, "r²SCAN-D4": 65.6, "LC-ωPBE-D3(BJ)": 70.0, "ωB97M-V in C-PCM": 64.2}, {"member": "Si(OH)₃–NHSi(OH)₃", "note": "Associative. Its zero leaves out the coming together of H₃PO₄ and H₃O⁺ from a dilute bath, whose free energy is +10 kJ/mol by ωB97M-V at 1 mol/L, from three waters round each.", "ωB97M-V": 57.7, "PBE0-D3(BJ)": 45.9, "r²SCAN-D4": 44.3, "LC-ωPBE-D3(BJ)": 59.1, "ωB97M-V in C-PCM": 64.7}], "agreement": {"margin": 4.0, "all methods": {"on_each_member's_sign": {"agree": 4, "disagree": 0}, "on_each_pair's_order": {"agree": 5, "disagree": 0, "too_close_to_tell": 1}}, "PBE0-D3(BJ) against ωB97M-V": {"on_each_member's_sign": {"agree": 4, "disagree": 0}, "on_each_pair's_order": {"agree": 6, "disagree": 0}, "mean_difference": -3.33, "mean_absolute_difference_as_percent_of_the_mean_size": 11.0, "mean_absolute_difference_in_changes_between_members_as_percent_of_their_mean_size": 38.2}, "r²SCAN-D4 against ωB97M-V": {"on_each_member's_sign": {"agree": 4, "disagree": 0}, "on_each_pair's_order": {"agree": 6, "disagree": 0}, "mean_difference": -4.45, "mean_absolute_difference_as_percent_of_the_mean_size": 11.3, "mean_absolute_difference_in_changes_between_members_as_percent_of_their_mean_size": 39.2}, "LC-ωPBE-D3(BJ) against ωB97M-V": {"on_each_member's_sign": {"agree": 4, "disagree": 0}, "on_each_pair's_order": {"agree": 6, "disagree": 0}, "mean_difference": 3.92, "mean_absolute_difference_as_percent_of_the_mean_size": 8.2, "mean_absolute_difference_in_changes_between_members_as_percent_of_their_mean_size": 13.0}, "ωB97M-V in C-PCM against ωB97M-V": {"on_each_member's_sign": {"agree": 4, "disagree": 0}, "on_each_pair's_order": {"agree": 5, "disagree": 0, "too_close_to_tell": 1}, "mean_difference": 4.6, "mean_absolute_difference_as_percent_of_the_mean_size": 9.6, "mean_absolute_difference_in_changes_between_members_as_percent_of_their_mean_size": 21.9}}}, {"quantity": "the path's highest free energy above the separate reactants at 25 °C, in kJ/mol", "methods_and_checks": ["Each cluster is a free molecule, whose name gives the bond that breaks after a dash, or as atoms 1 and 2 of its SMILES, and one step's rate isn't a film's etch rate. The functionals' values are def2-TZVPD single points by PySCF 2.15.1, in SMD water unless another continuum is named, on B3LYP-D4's structures, which a learned potential proposed, and with B3LYP-D4's vibrations. Any CCSD(T) is Psi4 1.11's DLPNO, with MP2's correction to the basis limit and ωB97M-V's solvation. The separate reactants are the cluster alone, and the etchant with its waters, each at 1 mol/L but for water, which is pure. Every method's barrier is along the path whose top is the lowest found by ωB97M-V, though it may start from a minimum beside that path, and every method's highest free energy is on that same path, which needn't be the lowest by the other methods. These calculations missed their check against measurements. ωB97M-V's barriers are 13 kJ/mol (17%) off on average for molecules in water, and order 49 of 53 clearly different pairs rightly, but its differences are about as far off as the measured ones are large. Against films' etch rates it's 27 kJ/mol (30%) off for Si, Ge and their compounds, and 44 (54%) too low for metals' oxides. It orders only 24 of 35 clear pairs of films rightly, and wrongly makes nitride faster than silica in dilute HF, and Ge slower than Si in H₂O₂.", "The etchant's parts start together, and the cost of bringing them together from a dilute bath is left out."], "members": [{"member": "Si(OH)₃–NH₂", "ωB97M-V": 2.6, "PBE0-D3(BJ)": -2.0, "r²SCAN-D4": -6.5, "LC-ωPBE-D3(BJ)": 6.2, "ωB97M-V in C-PCM": 9.3}, {"member": "Si(OH)₃–NHSiH₃", "ωB97M-V": 45.9, "PBE0-D3(BJ)": 40.6, "r²SCAN-D4": 39.7, "LC-ωPBE-D3(BJ)": 48.6, "ωB97M-V in C-PCM": 54.5}, {"member": "Si(OH)₃–N(SiH₃)₂", "ωB97M-V": 63.7, "PBE0-D3(BJ)": 66.8, "r²SCAN-D4": 65.6, "LC-ωPBE-D3(BJ)": 70.0, "ωB97M-V in C-PCM": 64.2}, {"member": "Si(OH)₃–NHSi(OH)₃", "ωB97M-V": 57.7, "PBE0-D3(BJ)": 45.9, "r²SCAN-D4": 44.3, "LC-ωPBE-D3(BJ)": 59.1, "ωB97M-V in C-PCM": 64.7}], "agreement": {"margin": 4.0, "all methods": {"on_each_member's_sign": {"agree": 3, "disagree": 1}, "on_each_pair's_order": {"agree": 5, "disagree": 0, "too_close_to_tell": 1}}, "PBE0-D3(BJ) against ωB97M-V": {"on_each_member's_sign": {"agree": 3, "disagree": 0, "too_close_to_tell": 1}, "on_each_pair's_order": {"agree": 6, "disagree": 0}, "mean_difference": -4.65, "mean_absolute_difference_as_percent_of_the_mean_size": 14.6, "mean_absolute_difference_in_changes_between_members_as_percent_of_their_mean_size": 23.3}, "r²SCAN-D4 against ωB97M-V": {"on_each_member's_sign": {"agree": 3, "disagree": 0, "too_close_to_tell": 1}, "on_each_pair's_order": {"agree": 6, "disagree": 0}, "mean_difference": -6.7, "mean_absolute_difference_as_percent_of_the_mean_size": 18.0, "mean_absolute_difference_in_changes_between_members_as_percent_of_their_mean_size": 25.0}, "LC-ωPBE-D3(BJ) against ωB97M-V": {"on_each_member's_sign": {"agree": 3, "disagree": 0, "too_close_to_tell": 1}, "on_each_pair's_order": {"agree": 6, "disagree": 0}, "mean_difference": 3.5, "mean_absolute_difference_as_percent_of_the_mean_size": 8.2, "mean_absolute_difference_in_changes_between_members_as_percent_of_their_mean_size": 8.0}, "ωB97M-V in C-PCM against ωB97M-V": {"on_each_member's_sign": {"agree": 3, "disagree": 0, "too_close_to_tell": 1}, "on_each_pair's_order": {"agree": 5, "disagree": 0, "too_close_to_tell": 1}, "mean_difference": 5.7, "mean_absolute_difference_as_percent_of_the_mean_size": 13.4, "mean_absolute_difference_in_changes_between_members_as_percent_of_their_mean_size": 12.6}}}]}